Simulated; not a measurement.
{"subject": "Diffusion of C along the Σ13 (431)[-111] symmetric tilt boundary of Mo (bcc)", "series": ["Solutes and the host's own atoms diffusing along the Σ13 (431)[-111] symmetric tilt boundary of Mo (bcc), in which the moving element changes", "Diffusion of C along grain boundaries of Mo (bcc), in which the boundary changes", "Diffusion of C along the Σ13 (431)[-111] symmetric tilt boundary of metals, in which the host changes"], "method": "Plane-wave PAW r²SCAN, at a cutoff of 450 eV, with no spin–orbit coupling, zero-point energy, tunnelling or entropy. The periodic cell has 160 sites and one defect, 10.3 Å from its images. Its size is fixed, as are the atoms at its second boundary, 12.6 Å away. The perfect crystal's cell has 128 sites, and meshes that are about as dense. A learned potential proposed the defect's forms and the hops between them, some of several atoms at once, within about 4.5 Å of the boundary. An optimiser of ours then relaxed on r²SCAN's forces the forms that might be lowest, and the forms and saddles of the lowest routes, aiming at 0.03 eV/Å, on 4 k-points and with a Gaussian smearing of 0.25 eV. Those runs had no spin. Hops in which atoms pass from site to site in a ring round the cell were left out. Each relaxed hop was traced from end to end, in steps that move no atom by more than about 1 Å, so a short one may have no points but its ends and its top. No frequencies were calculated. Each energy is a single point on 24 k-points, with a search for lower electronic states, extrapolated from a smearing of 0.15 eV. There the program solves a few k-points and interpolates to the rest, and the search's trials take a coarser mesh. The other methods are such single points on r²SCAN's deciding structures, on 24 k-points, scaled to their own volume of Mo: PBEsol (390 eV, lengths × 0.9932) and RPBE (390 eV, lengths × 1.008). Lengths, charges and moments are r²SCAN's. A route is a chain of hops that carries C on without end, at least partly along the named direction, and its migration barrier is its highest point over that defect's lowest form. Each activation energy counts from the lowest state in its own cell, so where the boundary binds the mover it can have a higher one than the crystal and still carry more. An activation energy adds the cost of forming that defect from the lowest state of C in the same cell, with the host's atoms taken from or given to the perfect crystal. C was made to travel only as an interstitial.", "known_errors": "In random cases without a gap, a second search, twice as hard and on another potential, changed the easiest direction's value by 0.03 eV on average (2% of the mean value), and by over 0.1 eV in 4 of 32, and the other direction's by 0.02 eV on average (1% of the mean value), and by over 0.1 eV in 3 of 32. In tests, mostly of metals' grain boundaries, a new search in a cell of about twice the area changed the easiest direction's value by 0.15 eV on average (8% of the mean value), and by over 0.1 eV in 7 of 12, and the other direction's by 0.13 eV on average (6% of the mean value), and by over 0.1 eV in 3 of 11. One ordered boundary or interface at 0 K isn't a real one, which is more disordered and has many routes.", "lab_check": "This sort missed its lab check, of activation energies in metals. Differences between guests in one metal were off by 0.41 eV, or 148% of their measured size. Differences between metals' self-diffusion were off by 0.50 eV, or 54% of their measured size. Most guests' measurements are of the triple product, which includes segregation, and were compared with the route's top over the guest in the perfect crystal. The median of three of our higher-energy boundaries stood for a polycrystal. Each was taken in its easiest direction, though a real polycrystal needs the harder ones too.", "clean_boundary": {"method": "r²SCAN", "crystal": "bcc", "sigma": 13, "disorientation_deg": 27.8, "energy_J_m2": 1.931, "excess_volume_A": 0.25, "work_of_separation_J_m2": 4.53, "roomiest_hole_radius_A": 2.06, "roomiest_hole_radius_in_the_bulk_A": 1.76, "repeat_in_coincidence_cells": 1, "found_by": "A search of 2,399 trials on interatomic potentials, ranked by the learned PET-MAD, varied the grains' slide, the boundary's number of atoms and its repeat, at the crystal's composition. r²SCAN relaxed the lowest candidates, and this is the lowest of those that ended soundly, or the simplest that ties with it."}, "in_the_perfect_crystal": [{"defect": "C on a site", "searched": {"PET-MAD": {"starts": 5, "forms": 1}, "r²SCAN": {"forms": 1}}, "forms": [{"form": "A", "C": {"neighbours_A": {"Mo": [2.12, 2.12, 2.12, 2.12, 2.12]}, "next_atom_beyond_those_A": 3.42, "Voronoi_volume_A3": 13.0, "from_the_nearest_Mo_site_A": 1.31, "Bader_charge_e": -1.35}, "over_the_lowest_form_eV": {"r²SCAN": 0.0}}], "lowest_form_over_the_lowest_state_of_C_here_eV": {"r²SCAN": 1.39, "PBEsol": 1.29, "RPBE": 1.24}}, {"defect": "C as an interstitial", "searched": {"PET-MAD": {"starts": 18, "forms": 1, "paths": 9}, "r²SCAN": {"forms": 1, "paths": 1}}, "forms": [{"form": "A", "C": {"neighbours_A": {"Mo": [1.94, 1.94, 2.18, 2.18, 2.18, 2.18]}, "next_atom_beyond_those_A": 3.54, "Voronoi_volume_A3": 9.2, "Bader_charge_e": -1.55}, "over_the_lowest_form_eV": {"r²SCAN": 0.0}}], "lowest_form_over_the_lowest_state_of_C_here_eV": {"r²SCAN": 0.0, "PBEsol": 0.0, "RPBE": 0.0}, "main_hops": [{"hop": 1, "between_forms": ["A", "A"], "atoms_that_move_A": [["C", 1.58]], "C_at_the_top": {"neighbours_A": {"Mo": [1.98, 1.99, 1.99, 1.99]}, "next_atom_beyond_those_A": 2.82, "Voronoi_volume_A3": 10.2, "Bader_charge_e": -1.39}, "top_over_its_two_ends_eV": {"r²SCAN": [1.32, 1.32]}, "top_over_the_lowest_form_eV": {"r²SCAN": 1.32}}], "lowest_route_in_any_direction": {"hops_in_a_repeat": 2, "repeat_A": 3.15, "highest_hop": 1, "migration_barrier_eV": {"r²SCAN": 1.32, "PBEsol": 1.33, "RPBE": 1.24}}}], "at_the_boundary": [{"defect": "C on a site", "searched": {"PET-MAD": {"starts": 23, "forms": 7}, "r²SCAN": {"forms": 2}}, "forms": [{"form": "A", "C": {"height_A": 2.44, "neighbours_A": {"Mo": [2.13, 2.15, 2.17, 2.17, 2.2, 2.24]}, "next_atom_beyond_those_A": 3.21, "Voronoi_volume_A3": 11.0, "from_the_nearest_Mo_site_A": 1.05, "Bader_charge_e": -1.5}, "host_atoms_well_off_their_sites": 1, "over_the_lowest_form_eV": {"r²SCAN": 0.0}}, {"form": "B", "C": {"height_A": 1.24, "neighbours_A": {"Mo": [2.09, 2.15, 2.16, 2.17, 2.18, 2.22]}, "next_atom_beyond_those_A": 3.38, "Voronoi_volume_A3": 10.5, "from_the_nearest_Mo_site_A": 0.91, "Bader_charge_e": -1.51}, "host_atoms_well_off_their_sites": 1, "over_the_lowest_form_eV": {"r²SCAN": 0.08}}], "lowest_form_over_the_lowest_state_of_C_here_eV": {"r²SCAN": 1.39, "PBEsol": 1.36, "RPBE": 1.28}}, {"defect": "C as an interstitial", "searched": {"PET-MAD": {"starts": 107, "forms": 23, "paths": 200}, "r²SCAN": {"forms": 6, "paths": 8, "further_tops_looked_at": 4}}, "forms": [{"form": "A", "C": {"height_A": 0.64, "neighbours_A": {"Mo": [2.11, 2.18, 2.21, 2.23, 2.28, 2.36, 2.52]}, "next_atom_beyond_those_A": 3.34, "Voronoi_volume_A3": 10.9, "Bader_charge_e": -1.47}, "over_the_lowest_form_eV": {"r²SCAN": 0.0}}, {"form": "B", "C": {"height_A": 1.29, "neighbours_A": {"Mo": [2.06, 2.09, 2.13, 2.14, 2.17, 2.21]}, "next_atom_beyond_those_A": 3.23, "Voronoi_volume_A3": 9.9, "Bader_charge_e": -1.54}, "over_the_lowest_form_eV": {"r²SCAN": 0.05}}, {"form": "C", "C": {"height_A": 1.8, "neighbours_A": {"Mo": [2.03, 2.07, 2.15, 2.17, 2.18, 2.21]}, "next_atom_beyond_those_A": 3.4, "Voronoi_volume_A3": 10.1, "Bader_charge_e": -1.53}, "over_the_lowest_form_eV": {"r²SCAN": 0.31}}, {"form": "D", "C": {"height_A": 0.68, "neighbours_A": {"Mo": [2.04, 2.06, 2.06, 2.08, 2.23]}, "next_atom_beyond_those_A": 3.01, "Voronoi_volume_A3": 11.3, "Bader_charge_e": -1.4}, "over_the_lowest_form_eV": {"r²SCAN": 0.51}}, {"form": "E", "C": {"height_A": 0.61, "neighbours_A": {"Mo": [2.05, 2.06, 2.14, 2.17, 2.25, 2.45]}, "next_atom_beyond_those_A": 3.19, "Voronoi_volume_A3": 11.2, "Bader_charge_e": -1.4}, "over_the_lowest_form_eV": {"r²SCAN": 0.53}}, {"form": "F", "C": {"height_A": 0.61, "neighbours_A": {"Mo": [2.01, 2.02, 2.1, 2.11, 2.28, 2.41]}, "next_atom_beyond_those_A": 3.51, "Voronoi_volume_A3": 10.5, "Bader_charge_e": -1.5}, "over_the_lowest_form_eV": {"r²SCAN": 0.68}}], "lowest_form_over_the_lowest_state_of_C_here_eV": {"r²SCAN": 0.0, "PBEsol": 0.0, "RPBE": 0.0}, "main_hops": [{"hop": 1, "between_forms": ["A", "D"], "atoms_that_move_A": [["C", 1.26]], "C_at_the_top": {"height_A": 0.68, "neighbours_A": {"Mo": [2.04, 2.06, 2.06, 2.08, 2.23]}, "next_atom_beyond_those_A": 3.01, "Voronoi_volume_A3": 11.3, "Bader_charge_e": -1.4}, "top": "Its higher end, as no barrier was found between the two.", "top_over_its_two_ends_eV": {"r²SCAN": [0.51, 0.0]}, "top_over_the_lowest_form_eV": {"r²SCAN": 0.51}}, {"hop": 2, "between_forms": ["A", "D"], "atoms_that_move_A": [["C", 1.83]], "C_at_the_top": {"height_A": 0.57, "neighbours_A": {"Mo": [2.03, 2.04, 2.24, 2.3, 2.4]}, "next_atom_beyond_those_A": 2.69, "Voronoi_volume_A3": 11.3, "Bader_charge_e": -1.39}, "top_over_its_two_ends_eV": {"r²SCAN": [0.63, 0.12]}, "top_over_the_lowest_form_eV": {"r²SCAN": 0.63}}, {"hop": 3, "between_forms": ["E", "F"], "atoms_that_move_A": [["C", 1.52]], "C_at_the_top": {"height_A": 0.05, "neighbours_A": {"Mo": [2.03, 2.14, 2.15, 2.15, 2.22]}, "next_atom_beyond_those_A": 2.95, "Voronoi_volume_A3": 11.4, "Bader_charge_e": -1.38}, "top_over_its_two_ends_eV": {"r²SCAN": [0.41, 0.26]}, "top_over_the_lowest_form_eV": {"r²SCAN": 0.94}}, {"hop": 4, "between_forms": ["B", "C"], "atoms_that_move_A": [["C", 1.95]], "C_at_the_top": {"height_A": 1.66, "neighbours_A": {"Mo": [1.98, 2.01, 2.09]}, "next_atom_beyond_those_A": 2.59, "Voronoi_volume_A3": 11.6, "Bader_charge_e": -1.29}, "top_over_its_two_ends_eV": {"r²SCAN": [1.32, 1.06]}, "top_over_the_lowest_form_eV": {"r²SCAN": 1.37}}, {"hop": 5, "between_forms": ["C", "F"], "atoms_that_move_A": [["C", 1.65]], "C_at_the_top": {"height_A": 1.24, "neighbours_A": {"Mo": [2.02, 2.03, 2.04, 2.05]}, "next_atom_beyond_those_A": 2.54, "Voronoi_volume_A3": 11.0, "Bader_charge_e": -1.4}, "top_over_its_two_ends_eV": {"r²SCAN": [1.19, 0.82]}, "top_over_the_lowest_form_eV": {"r²SCAN": 1.5}}, {"hop": 6, "between_forms": ["B", "D"], "atoms_that_move_A": [["C", 2.58]], "C_at_the_top": {"height_A": 0.59, "neighbours_A": {"Mo": [1.94, 1.95, 2.05, 2.08, 2.21]}, "next_atom_beyond_those_A": 3.03, "Voronoi_volume_A3": 10.5, "Bader_charge_e": -1.46}, "top_over_its_two_ends_eV": {"r²SCAN": [1.67, 1.21]}, "top_over_the_lowest_form_eV": {"r²SCAN": 1.71}}], "lowest_route_along_[-111]": {"hops_in_a_repeat": 2, "repeat_A": {"[-111]": 2.73, "[2-57]": 0.0}, "highest_hop": 2, "migration_barrier_eV": {"r²SCAN": 0.63, "PBEsol": 0.71, "RPBE": 0.65}}, "lowest_route_along_[2-57]": {"hops_in_a_repeat": 10, "repeat_A": {"[-111]": 4.55, "[2-57]": 9.28}, "highest_hop": 6, "migration_barrier_eV": {"r²SCAN": 1.71, "PBEsol": 1.85, "RPBE": 1.55}}}], "result": {"in the perfect crystal": {"carried_in_r²SCAN_by": "C as an interstitial", "activation_energy_eV": {"r²SCAN": 1.32, "PBEsol": 1.33, "RPBE": 1.24}}, "along [-111]": {"carried_in_r²SCAN_by": "C as an interstitial", "activation_energy_eV": {"r²SCAN": 0.63, "PBEsol": 0.71, "RPBE": 0.65}}, "along [2-57]": {"carried_in_r²SCAN_by": "C as an interstitial", "activation_energy_eV": {"r²SCAN": 1.71, "PBEsol": 1.85, "RPBE": 1.55}}, "segregation_energy_eV_negative_if_bound": {"r²SCAN": -1.77, "PBEsol": -1.77, "RPBE": -1.58}, "easiest_top_over_the_lowest_state_in_the_perfect_crystal_eV": {"r²SCAN": -1.14, "PBEsol": -1.06, "RPBE": -0.93}, "easiest_direction_less_the_perfect_crystal_eV": {"r²SCAN": -0.69, "PBEsol": -0.63, "RPBE": -0.59}, "agreement": "The methods agree on the sign. In r²SCAN, PBEsol and RPBE the activation energy is lower along the boundary. They span 0.10 eV, or 14% of the largest.", "with_the_segregation_energy_counted": {"about": "That difference plus the segregation energy is the change in the activation energy of the flux of C, while it's dilute and in equilibrium with the perfect crystal. A strongly bound one soon fills its sites, and then gains less.", "easiest_direction_less_the_perfect_crystal_eV": {"r²SCAN": -2.46, "PBEsol": -2.4, "RPBE": -2.17}, "agreement": "The methods agree on the sign. In r²SCAN, PBEsol and RPBE that flux has a lower activation energy along the boundary. They span 0.29 eV, or 12% of the largest."}, "log10_rates": {"about": "The common logarithm of (kT/h) exp(−E/kT), per second, with that activation energy as E. The prefactor is assumed, and entropies and correlation are left out, so it may be off by a few powers of ten.", "at_100_C": {"easiest direction": {"r²SCAN": 4.4, "PBEsol": 3.3, "RPBE": 4.1, "spread": 1.1}, "perfect crystal": {"r²SCAN": -4.9, "PBEsol": -5.1, "RPBE": -3.9, "spread": 1.2}}, "at_400_C": {"easiest direction": {"r²SCAN": 8.4, "PBEsol": 7.8, "RPBE": 8.3, "spread": 0.6}, "perfect crystal": {"r²SCAN": 3.3, "PBEsol": 3.2, "RPBE": 3.9, "spread": 0.7}}}}, "structures": {"of": "C as an interstitial, at the boundary, relaxed in r²SCAN", "cell_A": [[10.9146, 0.0, 0.0], [-4.5478, 9.2756, 0.0], [0.0, 0.0, 25.2111]], "boundary_at_z_A": 12.61, "symbols": "Mo Mo Mo Mo Mo Mo Mo Mo Mo Mo Mo Mo Mo Mo Mo Mo Mo Mo Mo Mo Mo Mo Mo Mo Mo Mo Mo Mo Mo Mo Mo Mo Mo Mo Mo Mo Mo Mo Mo Mo Mo Mo Mo Mo Mo Mo Mo Mo Mo Mo Mo Mo Mo Mo Mo Mo Mo Mo Mo Mo Mo Mo Mo Mo Mo Mo Mo Mo Mo Mo Mo Mo Mo Mo Mo Mo Mo Mo Mo Mo Mo Mo Mo Mo Mo Mo Mo Mo Mo Mo Mo Mo Mo Mo Mo Mo Mo Mo Mo Mo Mo Mo Mo Mo Mo Mo Mo Mo Mo Mo Mo Mo Mo Mo Mo Mo Mo Mo Mo Mo Mo Mo Mo Mo Mo Mo Mo Mo Mo Mo Mo Mo Mo Mo Mo Mo Mo Mo Mo Mo Mo Mo Mo Mo Mo Mo Mo Mo Mo Mo Mo Mo Mo Mo Mo Mo Mo Mo Mo Mo C", "lowest_form_A": [[1.45, 1.66, 0.62], [0.68, 4.21, 0.9], [2.59, 6.84, 1.72], [2.14, 2.2, 23.5], [1.14, 8.85, 24.31], [1.9, 6.3, 24.59], [4.18, 1.66, 0.62], [3.41, 4.21, 0.9], [5.32, 6.84, 1.72], [4.87, 2.2, 23.5], [3.86, 8.85, 24.31], [4.63, 6.3, 24.59], [6.9, 1.66, 0.62], [6.14, 4.21, 0.9], [8.05, 6.84, 1.72], [7.6, 2.2, 23.5], [6.59, 8.85, 24.31], [7.36, 6.3, 24.59], [9.63, 1.66, 0.62], [8.87, 4.21, 0.9], [10.78, 6.84, 1.72], [10.32, 2.2, 23.5], [9.32, 8.85, 24.31], [10.09, 6.3, 24.59], [1.56, 9.24, 2.33], [2.45, 2.5, 2.94], [1.6, 4.96, 3.45], [3.39, 7.46, 4.16], [1.57, 0.69, 4.77], [0.64, 3.19, 5.37], [2.49, 5.67, 5.97], [1.56, 8.18, 6.63], [2.49, 1.38, 7.22], [1.56, 3.89, 7.83], [0.65, 6.38, 8.45], [2.47, 8.88, 9.12], [0.67, 2.07, 9.65], [2.5, 4.6, 10.3], [1.47, 7.0, 10.9], [2.42, 0.36, 11.65], [1.66, 2.94, 12.0], [2.21, 7.62, 13.22], [2.97, 5.08, 13.45], [1.0, 2.51, 14.34], [2.12, 0.1, 14.84], [1.18, 6.78, 15.53], [2.03, 4.35, 16.08], [0.24, 1.82, 16.77], [2.08, 8.59, 17.4], [2.98, 6.09, 17.98], [1.13, 3.6, 18.58], [2.07, 1.08, 19.25], [1.12, 7.87, 19.84], [2.04, 5.37, 20.44], [2.96, 2.86, 21.06], [1.16, 0.35, 21.75], [2.92, 7.17, 22.27], [1.11, 4.61, 22.88], [4.29, 9.24, 2.33], [5.18, 2.51, 2.94], [4.32, 4.96, 3.45], [6.12, 7.46, 4.15], [4.3, 0.69, 4.77], [3.37, 3.19, 5.37], [5.22, 5.67, 5.97], [4.29, 8.17, 6.63], [5.22, 1.39, 7.22], [4.29, 3.89, 7.83], [3.38, 6.38, 8.45], [5.18, 8.89, 9.13], [3.4, 2.07, 9.64], [5.2, 4.6, 10.32], [4.19, 7.02, 10.9], [5.26, 0.3, 11.56], [4.4, 2.77, 12.02], [4.92, 7.62, 13.22], [5.67, 5.06, 13.47], [3.75, 2.53, 14.41], [4.9, 0.08, 15.01], [3.91, 6.78, 15.55], [4.77, 4.36, 16.09], [2.96, 1.82, 16.8], [4.8, 8.59, 17.38], [5.71, 6.09, 17.98], [3.86, 3.61, 18.59], [4.8, 1.08, 19.25], [3.86, 7.87, 19.84], [4.78, 5.37, 20.44], [5.69, 2.86, 21.06], [3.89, 0.35, 21.76], [5.65, 7.16, 22.27], [3.84, 4.61, 22.89], [7.02, 9.24, 2.33], [7.91, 2.51, 2.94], [7.05, 4.96, 3.45], [8.85, 7.46, 4.16], [7.03, 0.69, 4.77], [6.1, 3.19, 5.37], [7.94, 5.67, 5.97], [7.01, 8.18, 6.63], [7.95, 1.39, 7.22], [7.01, 3.89, 7.83], [6.1, 6.38, 8.45], [7.89, 8.87, 9.1], [6.13, 2.08, 9.65], [7.93, 4.62, 10.29], [6.92, 7.03, 10.88], [7.93, 0.37, 11.66], [7.15, 2.91, 12.0], [7.59, 7.58, 13.21], [8.44, 5.1, 13.47], [6.53, 2.5, 14.37], [7.55, 0.06, 14.95], [6.65, 6.8, 15.54], [7.5, 4.34, 16.06], [5.7, 1.85, 16.8], [7.52, 8.6, 17.37], [8.44, 6.1, 17.98], [6.6, 3.61, 18.58], [7.53, 1.08, 19.25], [6.59, 7.88, 19.83], [7.51, 5.37, 20.44], [8.42, 2.86, 21.06], [6.62, 0.35, 21.76], [8.38, 7.17, 22.27], [6.57, 4.61, 22.88], [9.75, 9.24, 2.33], [10.64, 2.51, 2.94], [9.78, 4.96, 3.45], [11.58, 7.46, 4.16], [9.76, 0.69, 4.77], [8.83, 3.19, 5.37], [10.68, 5.67, 5.96], [9.74, 8.17, 6.62], [10.67, 1.39, 7.22], [9.74, 3.89, 7.83], [8.83, 6.38, 8.44], [10.63, 8.88, 9.12], [8.86, 2.08, 9.65], [10.67, 4.62, 10.28], [9.65, 7.01, 10.9], [10.64, 0.39, 11.68], [9.87, 2.93, 11.99], [10.37, 7.72, 13.21], [11.15, 5.11, 13.46], [9.22, 2.47, 14.34], [10.28, 0.06, 14.93], [9.37, 6.8, 15.53], [10.21, 4.34, 16.06], [8.43, 1.82, 16.78], [10.25, 8.6, 17.37], [11.16, 6.1, 17.98], [9.32, 3.6, 18.57], [10.26, 1.09, 19.25], [9.31, 7.87, 19.84], [10.23, 5.37, 20.44], [11.14, 2.86, 21.05], [9.35, 0.35, 21.76], [11.11, 7.17, 22.27], [9.3, 4.61, 22.88], [3.76, 0.66, 13.24]], "top_of_the_easiest_route_A": [[1.45, 1.66, 0.62], [0.68, 4.21, 0.9], [2.59, 6.84, 1.72], [2.14, 2.2, 23.5], [1.14, 8.85, 24.31], [1.9, 6.3, 24.59], [4.18, 1.66, 0.62], [3.41, 4.21, 0.9], [5.32, 6.84, 1.72], [4.87, 2.2, 23.5], [3.86, 8.85, 24.31], [4.63, 6.3, 24.59], [6.9, 1.66, 0.62], [6.14, 4.21, 0.9], [8.05, 6.84, 1.72], [7.6, 2.2, 23.5], [6.59, 8.85, 24.31], [7.36, 6.3, 24.59], [9.63, 1.66, 0.62], [8.87, 4.21, 0.9], [10.78, 6.84, 1.72], [10.32, 2.2, 23.5], [9.32, 8.85, 24.31], [10.09, 6.3, 24.59], [1.56, 9.23, 2.32], [2.45, 2.5, 2.94], [1.59, 4.96, 3.45], [3.39, 7.45, 4.16], [1.57, 0.68, 4.77], [0.64, 3.18, 5.37], [2.49, 5.66, 5.97], [1.55, 8.16, 6.62], [2.48, 1.37, 7.21], [1.56, 3.87, 7.83], [0.65, 6.36, 8.45], [2.46, 8.86, 9.12], [0.67, 2.04, 9.65], [2.49, 4.57, 10.32], [1.48, 6.99, 10.9], [2.4, 0.24, 11.57], [1.7, 2.88, 12.03], [2.21, 7.64, 13.22], [2.99, 5.11, 13.46], [1.03, 2.53, 14.38], [2.13, 0.13, 14.84], [1.19, 6.81, 15.54], [2.03, 4.38, 16.09], [0.25, 1.83, 16.78], [2.07, 8.61, 17.38], [2.98, 6.12, 18.0], [1.13, 3.62, 18.59], [2.07, 1.1, 19.26], [1.12, 7.89, 19.84], [2.04, 5.38, 20.44], [2.96, 2.87, 21.06], [1.16, 0.36, 21.76], [2.92, 7.17, 22.27], [1.11, 4.61, 22.89], [4.29, 9.23, 2.33], [5.18, 2.5, 2.94], [4.32, 4.96, 3.45], [6.12, 7.45, 4.15], [4.3, 0.68, 4.76], [3.37, 3.18, 5.37], [5.21, 5.66, 5.97], [4.28, 8.16, 6.63], [5.22, 1.37, 7.22], [4.29, 3.87, 7.83], [3.38, 6.36, 8.44], [5.17, 8.86, 9.13], [3.39, 2.05, 9.63], [5.2, 4.58, 10.31], [4.19, 6.99, 10.9], [5.2, 0.29, 11.58], [4.4, 2.75, 12.0], [4.93, 7.64, 13.22], [5.69, 5.08, 13.46], [3.82, 2.65, 14.49], [4.85, 0.1, 14.93], [3.92, 6.82, 15.55], [4.8, 4.42, 16.14], [2.96, 1.85, 16.83], [4.8, 8.61, 17.38], [5.72, 6.11, 17.99], [3.86, 3.63, 18.6], [4.8, 1.1, 19.25], [3.86, 7.88, 19.84], [4.78, 5.38, 20.44], [5.69, 2.87, 21.06], [3.89, 0.36, 21.76], [5.65, 7.17, 22.27], [3.84, 4.62, 22.89], [7.02, 9.23, 2.32], [7.91, 2.5, 2.94], [7.05, 4.96, 3.45], [8.85, 7.45, 4.16], [7.02, 0.68, 4.77], [6.1, 3.18, 5.37], [7.94, 5.65, 5.97], [7.01, 8.16, 6.63], [7.94, 1.37, 7.22], [7.01, 3.87, 7.83], [6.09, 6.35, 8.44], [7.88, 8.84, 9.07], [6.13, 2.06, 9.65], [7.93, 4.58, 10.29], [6.92, 6.99, 10.88], [7.9, 0.35, 11.65], [7.14, 2.88, 12.0], [7.63, 7.57, 13.21], [8.44, 5.08, 13.47], [6.52, 2.52, 14.37], [7.55, 0.08, 14.94], [6.67, 6.82, 15.54], [7.51, 4.36, 16.07], [5.7, 1.86, 16.8], [7.53, 8.61, 17.38], [8.45, 6.11, 17.99], [6.6, 3.62, 18.6], [7.53, 1.1, 19.25], [6.59, 7.89, 19.84], [7.51, 5.38, 20.44], [8.42, 2.87, 21.06], [6.62, 0.36, 21.76], [8.38, 7.17, 22.27], [6.57, 4.61, 22.89], [9.75, 9.23, 2.33], [10.64, 2.5, 2.94], [9.78, 4.96, 3.45], [11.58, 7.45, 4.15], [9.75, 0.68, 4.77], [8.82, 3.18, 5.37], [10.67, 5.66, 5.96], [9.74, 8.15, 6.62], [10.66, 1.38, 7.21], [9.74, 3.87, 7.83], [8.84, 6.35, 8.44], [10.63, 8.85, 9.11], [8.86, 2.06, 9.65], [10.68, 4.58, 10.3], [9.65, 6.97, 10.89], [10.62, 0.33, 11.63], [9.9, 2.89, 12.0], [10.39, 7.64, 13.22], [11.15, 5.13, 13.44], [9.24, 2.49, 14.35], [10.29, 0.08, 14.93], [9.37, 6.81, 15.54], [10.22, 4.36, 16.07], [8.44, 1.84, 16.78], [10.25, 8.62, 17.35], [11.17, 6.12, 17.98], [9.32, 3.62, 18.58], [10.26, 1.1, 19.25], [9.32, 7.88, 19.84], [10.23, 5.38, 20.44], [11.15, 2.87, 21.06], [9.35, 0.36, 21.76], [11.11, 7.17, 22.27], [9.3, 4.62, 22.88], [3.08, 1.29, 13.18]]}, "run_times": ["search for forms and paths on the learned potential PET-MAD, 11 runs (128 to 161 atoms): 2 to 988 s each on 8 vCPUs (AMD EPYC, Intel Xeon).", "search for forms and paths on the learned potential PET-MAD (161 atoms): 2,954 s on 16 vCPUs (AMD EPYC).", "r²SCAN relaxations of forms, paths and saddles in the DFT code, 17 runs (160 to 161 atoms): 366 to 1,602 s each on 16 vCPUs (AMD EPYC, Intel Xeon).", "r²SCAN single point, with a search for lower electronic states, in the DFT code, 17 runs (128 to 161 atoms): 32 to 61 s each on one H100.", "PBEsol stresses of the perfect crystal, for its lattice, in the DFT code (1 atoms): 5 s on 16 vCPUs (AMD EPYC).", "PBEsol single point, with a search for lower electronic states, in the DFT code, 9 runs (128 to 161 atoms): 25 to 39 s each on one H100.", "RPBE stresses of the perfect crystal, for its lattice, in the DFT code (1 atoms): 4 s on 16 vCPUs (AMD EPYC).", "RPBE single point, with a search for lower electronic states, in the DFT code, 9 runs (128 to 161 atoms): 18 to 32 s each on one H100.", "r²SCAN single point, with a search for lower electronic states, in the DFT code (160 atoms): 41 s on one H200.", "r²SCAN relaxations of forms, paths and saddles in the DFT code, 3 runs (128 to 129 atoms): 424 to 1,476 s each on 8 vCPUs (AMD EPYC, Intel Xeon).", "r²SCAN single point, with a search for lower electronic states, in the DFT code (128 atoms): 265 s on 16 vCPUs (AMD EPYC).", "PBEsol single point, with a search for lower electronic states, in the DFT code (128 atoms): 24 s on one H200.", "RPBE single point, with a search for lower electronic states, in the DFT code (128 atoms): 18 s on one H200."]}